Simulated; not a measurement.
{"property": "how strain changes a point defect's energies", "host": "4H-SiC", "formula": "SiC", "defect": "Al on a site of Si paired with Al on a site of Si", "symbol": "Al_Si–Al_Si", "method": "Plane-wave PAW DFT, in a supercell of 400 sites with one k-point at Γ, Gaussian smearing of 0.01 eV and no symmetry, at 0 K and without vibrations, dispersion or spin–orbit coupling. Each charge starts from its own lowest site, structure and spin, which a search of many sites, rebonded shapes and random moves had found in r²SCAN and HSE06, without strain and with an older build. HSE06 relaxed the atoms to 0.005 eV/Å without strain, and to 0.01 at each strain of the series. DD-r²SCAN and r²SCAN each moved the atoms again, without strain. Each method has its own lattice and elastic constants, and its cutoff's middle is 390 eV in HSE06, 450 eV in DD-r²SCAN and 450 eV in r²SCAN. DD-r²SCAN is a dielectric-dependent global hybrid on r²SCAN, whose 15.1% of exact exchange is the inverse of r²SCAN's optical permittivity. G₀W₀ gives only the slope of the host's gap, on r²SCAN's orbitals and lattice and among 6×6×2 k-points. Each relaxed cell was searched for lower electronic states, with an open shell's net spin held. A strained one starts from the unstrained structure and magnetic order, so another form may come lower under strain. Dipoles come from the stress less the perfect supercell's, averaged over the defect's own symmetry. Charged formation energies have Kumagai and Oba's correction, with r²SCAN's static permittivity and its slope in the strain. Their dipoles take the band edge's own slope, in place of the program's estimated offset.", "known_error": "Against measurements, and as a share of their mean size, HSE06 missed the volumes of 12 dopants in Si, Ge, GaAs and diamond by 20% on average, the pressure shifts of 16 levels in Si, Ge, GaAs and InP by 19%, and the traceless dipoles of 6 defects in Si and diamond by 26%, with every clear sign right. Most of those levels' shifts are largely the band's own. No other host was checked, and so no oxide or nitride.", "definitions": "Strain and stress are positive in tension. The conventional cell's a lies along x and its b in the plane of x and y, and tensors are listed as xx, yy, zz, yz, xz and xy. The elastic dipole is minus the formation energy's slope in the strain, with the atoms' chemical potentials fixed. The relaxation volume is that energy's slope in the pressure, where 1 Å³ is 6.24 meV/GPa. It's the crystal's change of volume at a fixed number of sites. An atom's listed neighbours are only its nearest, and may leave out bonds that are over about a tenth longer. A charged defect's values depend on where its electrons go, and have the Fermi level tied to the valence band's top unless they name the conduction band. Where a strain splits either edge, dipoles and slopes take its mean, while the series takes the highest valence state and the lowest conduction one. Under biaxial strain the crystal is a film on the named plane with a free face, and under uniaxial stress a bar along the named direction with free sides, both by linear elasticity. Slopes are for the printed orientation under each equivalent plane or direction. The series takes at each sign the one that lowers the energy most, as if the defect could turn. Each charge is oriented and turned by itself, so the difference of two charges' printed slopes needn't be a level's. The values hold only for the printed form and its copies under the host's symmetry. Any form on an unlike site or along an unlike bond (basal instead of along c, or the reverse) wasn't strained, though it can lie close in energy and have slopes of the other sign.", "notes": ["At the charge 0: Another spin lay close in the search, so the spin is uncertain.", "At the charge -2: In the search this pair lay above its separated parts at every Fermi level, so it isn't bound, and would last only while they can't move.", "The series has no value for the charge 0 at a biaxial strain of +2%, since a carrier left the defect and spread over the supercell."], "host_crystal": {"space_group": "P6_3mc", "a_b_c_Å": {"HSE06": [3.073, 3.073, 10.056], "DD-r²SCAN": [3.069, 3.069, 10.048], "r²SCAN": [3.078, 3.078, 10.077]}, "volume_per_atom_Å3": {"HSE06": 10.28, "DD-r²SCAN": 10.25, "r²SCAN": 10.33}, "bulk_modulus_GPa": {"HSE06": 233, "DD-r²SCAN": 235, "r²SCAN": 227}, "elastic_constants_in_HSE06_GPa": {"C11": 528, "C12": 115, "C13": 58, "C33": 577, "C44": 171, "C66": 207}, "band_gap_eV": {"HSE06": 3.15, "DD-r²SCAN": 3.51, "r²SCAN": 2.61}, "gap_under_pressure_meV_per_GPa": {"HSE06": 2.4, "DD-r²SCAN": 3.0, "r²SCAN": 2.2, "G₀W₀": 4.4}, "dipole_to_add_per_unit_charge_for_the_conduction_band_in_HSE06_eV": [-2.6, -2.6, 6.7, 0.0, 0.0, 0.0]}, "states": [{"charge": 0, "net_spin_μB": 2, "structure_in_HSE06": {"point_group_within_0.04_Å": "m", "in_words": "One Al has 4 C at 1.96 to 2.00 Å, and lies on a site of Si, which in the perfect crystal has 4 neighbours at a mean 1.88 Å. A second has the same distances. The largest moments, in μB, are 0.30 on C, 0.14 on C and 0.14 on C.", "nearest_atoms_Å": ["Al -0.77 -1.32 0.00", "Al 0.77 1.32 0.00", "C -0.74 -1.34 1.96", "C 0.79 1.31 1.96", "C -2.37 -0.40 -0.69", "C -0.83 2.25 -0.69", "C 0.89 -0.52 -0.74", "C 2.41 2.24 -0.69", "C -0.73 -3.21 -0.69"]}, "Bader_charges_and_volumes_in_HSE06": "Al +2.36 e and 4.2 Å³; Al +2.36 e and 4.2 Å³; the perfect host's C -2.87 e and 16.3 Å³; the perfect host's Si +2.87 e and 4.3 Å³", "elastic_dipole_eV": {"HSE06": [8.1, 6.6, 16.7, 0.2, -0.3, -1.2], "DD-r²SCAN": [8.1, 6.7, 16.8, 0.2, -0.3, -1.3], "r²SCAN": [7.7, 6.5, 15.9, 0.2, -0.3, -1.0]}, "relaxation_volume_Å3": {"HSE06": 7.2, "DD-r²SCAN": 7.2, "r²SCAN": 7.1}, "slopes_of_the_formation_energy": {"meV_per_%_of_biaxial_strain": {"(0 0 1)": {"HSE06": -114, "DD-r²SCAN": -117, "r²SCAN": -114}}, "meV_per_%_of_strain_under_uniaxial_stress": {"[1 0 0], [0 1 0]": {"HSE06": -54, "DD-r²SCAN": -55, "r²SCAN": -52}, "[1 1 0]": {"HSE06": -28, "DD-r²SCAN": -29, "r²SCAN": -32}}}}, {"charge": -1, "net_spin_μB": 1, "structure_in_HSE06": {"point_group_within_0.04_Å": "m", "in_words": "One Al has 4 C at 1.96 to 2.00 Å, and lies on a site of Si, which in the perfect crystal has 4 neighbours at a mean 1.89 Å. A second has the same distances. The largest moments, in μB, are 0.31 on C, 0.10 on C and 0.10 on C.", "nearest_atoms_Å": ["Al -0.76 1.32 0.00", "Al 0.76 -1.32 0.00", "C 0.82 2.24 -0.69", "C -0.80 1.31 1.96", "C 0.73 -1.34 1.96", "C 2.35 -0.41 -0.69", "C -0.91 -0.53 -0.75", "C 0.71 -3.20 -0.70", "C -2.41 2.22 -0.70"]}, "Bader_charges_and_volumes_in_HSE06": "Al +2.36 e and 4.2 Å³; Al +2.36 e and 4.2 Å³", "elastic_dipole_eV": {"HSE06": [10.4, 4.9, 16.7, 0.0, 0.1, 4.8], "DD-r²SCAN": [10.5, 4.9, 16.9, 0.0, 0.1, 4.9], "r²SCAN": [9.8, 4.5, 16.1, 0.0, 0.0, 4.6]}, "relaxation_volume_Å3": {"HSE06": 7.4, "DD-r²SCAN": 7.4, "r²SCAN": 7.2}, "relaxation_volume_with_the_Fermi_level_at_the_conduction_band_Å3": {"HSE06": 7.0, "DD-r²SCAN": 6.9, "r²SCAN": 6.8}, "slopes_of_the_formation_energy": {"meV_per_%_of_biaxial_strain": {"(0 0 1)": {"HSE06": -120, "DD-r²SCAN": -123, "r²SCAN": -115}}, "meV_per_%_of_strain_under_uniaxial_stress": {"[1 0 0], [1 1 0]": {"HSE06": -81, "DD-r²SCAN": -83, "r²SCAN": -78}, "[0 1 0]": {"HSE06": 20, "DD-r²SCAN": 19, "r²SCAN": 18}}}}, {"charge": -2, "net_spin_μB": 0, "structure_in_HSE06": {"point_group_within_0.1_Å": "m", "in_words": "One Al has 4 C at 1.95 to 1.98 Å, and lies on a site of Si, which in the perfect crystal has 4 neighbours at a mean 1.88 Å. One Al has 4 C at 1.94 to 1.99 Å, and lies on a site of Si, which in the perfect crystal has 4 neighbours at a mean 1.89 Å.", "nearest_atoms_Å": ["Al 0.00 -0.88 -1.26", "Al 0.00 0.88 1.26", "C 0.00 -0.97 0.69", "C -1.61 1.83 0.59", "C 1.61 1.83 0.59", "C 0.00 -2.75 -1.93", "C -1.61 0.06 -1.92", "C 1.61 0.06 -1.92", "C 0.00 0.90 3.25"]}, "Bader_charges_and_volumes_in_HSE06": "Al +2.38 e and 4.0 Å³; Al +2.38 e and 4.1 Å³", "elastic_dipole_eV": {"HSE06": [8.9, 9.1, 15.8, -0.5, 0.0, 0.0], "DD-r²SCAN": [9.0, 9.2, 16.0, -0.5, 0.0, 0.0], "r²SCAN": [8.3, 8.5, 15.4, -0.5, 0.0, 0.0]}, "relaxation_volume_Å3": {"HSE06": 7.8, "DD-r²SCAN": 7.8, "r²SCAN": 7.6}, "relaxation_volume_with_the_Fermi_level_at_the_conduction_band_Å3": {"HSE06": 7.0, "DD-r²SCAN": 6.8, "r²SCAN": 6.9}, "slopes_of_the_formation_energy": {"meV_per_%_of_biaxial_strain": {"(0 0 1)": {"HSE06": -149, "DD-r²SCAN": -153, "r²SCAN": -141}}, "meV_per_%_of_strain_under_uniaxial_stress": {"[1 0 0]": {"HSE06": -57, "DD-r²SCAN": -59, "r²SCAN": -55}, "[1 1 0], [0 1 0]": {"HSE06": -60, "DD-r²SCAN": -62, "r²SCAN": -57}}}}], "levels": [{"transition": "(0/-1)", "notes": ["These charges' lowest forms are different centres, on unlike sites, along unlike axes or with their parts exchanged. So this level and its shifts hold only if the defect can move from one to the other."], "above_the_valence_band_eV": {"HSE06": 0.25, "DD-r²SCAN": 0.39, "r²SCAN": 0.2}, "growth_of_its_distance_from_the_valence_band_meV_per_GPa": {"HSE06": 1, "DD-r²SCAN": 1, "r²SCAN": 1}, "growth_of_its_distance_from_the_conduction_band_meV_per_GPa": {"HSE06": 2, "DD-r²SCAN": 2, "r²SCAN": 2}}, {"transition": "(-1/-2)", "notes": ["These charges' lowest forms are different centres, on unlike sites, along unlike axes or with their parts exchanged. So this level and its shifts hold only if the defect can move from one to the other."], "above_the_valence_band_eV": {"HSE06": 0.88, "DD-r²SCAN": 1.02, "r²SCAN": 0.66}, "growth_of_its_distance_from_the_valence_band_meV_per_GPa": {"HSE06": 3, "DD-r²SCAN": 3, "r²SCAN": 2}, "growth_of_its_distance_from_the_conduction_band_meV_per_GPa": {"HSE06": 0, "DD-r²SCAN": 0, "r²SCAN": 0}}], "agreement_of_the_methods": "Each of the defect's volumes and slopes has 3 methods. Of the 14 that aren't close to zero, they agree on every sign, and their range is a median 6% of the largest size.", "series_in_HSE06": {"hydrostatic_pressure": {"volume_change_%": [-1.5, 0.0, 1.5], "pressure_GPa": [3.6, 0.0, -3.38], "band_gap_eV": [3.154, 3.146, 3.137], "charge_0": {"change_in_formation_energy_meV": [158, 0, -157], "mean_distance_from_Al_to_its_4_nearest_C_Å": [1.969, 1.98, 1.991]}, "charge_-1": {"change_in_formation_energy_meV": [161, 0, -159], "mean_distance_from_Al_to_its_4_nearest_C_Å": [1.968, 1.979, 1.99]}, "charge_-2": {"change_in_formation_energy_meV": [170, 0, -169], "mean_distance_from_Al_to_its_4_nearest_C_Å": [1.962, 1.973, 1.984]}, "(0/-1)_between_different_centres_above_the_valence_band_eV": [0.248, 0.245, 0.243], "(-1/-2)_between_different_centres_above_the_valence_band_eV": [0.893, 0.884, 0.874]}, "biaxial_strain_on_(0 0 1)": {"strain_%": [-2.0, -1.0, 0.0, 1.0, 2.0], "stress_GPa": [-13.71, -6.58, 0.0, 6.06, 11.62], "volume_change_per_unit_strain": 1.8, "band_gap_eV": [2.986, 3.073, 3.146, 3.145, 3.042], "rise_of_the_valence_top_beyond_its_mean_slope_meV": [14, 3, 0, 62, 158], "charge_0": {"change_in_formation_energy_meV": [196, 106, 0, -121, null], "mean_distance_from_Al_to_its_4_nearest_C_Å": [1.955, 1.967, 1.98, 1.993, null]}, "charge_-1": {"change_in_formation_energy_meV": [208, 112, 0, -185, -410], "mean_distance_from_Al_to_its_4_nearest_C_Å": [1.954, 1.967, 1.979, 1.992, 2.005]}, "charge_-2": {"change_in_formation_energy_meV": [264, 141, 0, -274, -617], "mean_distance_from_Al_to_its_4_nearest_C_Å": [1.946, 1.96, 1.973, 1.986, 2.0]}, "(0/-1)_between_different_centres_above_the_valence_band_eV": [0.257, 0.251, 0.245, 0.181, null], "(-1/-2)_between_different_centres_above_the_valence_band_eV": [0.94, 0.913, 0.884, 0.795, 0.677]}, "uniaxial_stress_along_[1 0 0]_unless_another_is_named": {"strain_%": [-1.0, 0.0, 1.0], "stress_GPa": [-5.12, 0.0, 4.87], "volume_change_per_unit_strain": 0.71, "band_gap_eV": [3.04, 3.146, 3.068], "rise_of_the_valence_top_beyond_its_mean_slope_meV": [55, 0, 50], "charge_0": {"direction": ["[1 1 0]", null, "[1 0 0]"], "change_in_formation_energy_meV": [22, 0, -64], "mean_distance_from_Al_to_its_4_nearest_C_Å": [1.975, 1.98, 1.986]}, "charge_-1": {"direction": ["[0 1 0]", null, "[1 0 0]"], "change_in_formation_energy_meV": [-81, 0, -135], "mean_distance_from_Al_to_its_4_nearest_C_Å": [1.975, 1.979, 1.985]}, "charge_-2": {"direction": ["[1 0 0]", null, "[1 1 0]"], "change_in_formation_energy_meV": [-54, 0, -161], "mean_distance_from_Al_to_its_4_nearest_C_Å": [1.968, 1.973, 1.978]}, "(0/-1)_between_different_centres_above_the_valence_band_eV": [0.142, 0.245, 0.174], "(-1/-2)_between_different_centres_above_the_valence_band_eV": [0.911, 0.884, 0.858]}}, "run_times": ["HSE06 relaxation and search for lower states of the perfect supercell, in the DFT code (400 atoms): 36 s on one H200.", "HSE06 relaxation and search for lower states, in the DFT code, 3 runs (400 atoms): 35 to 43 s each on one H100.", "HSE06 relaxations and searches for lower states under strain of the perfect supercell, in the DFT code, 4 runs (400 atoms): 63 to 113 s each on one H200.", "HSE06 relaxations and searches for lower states under strain of the perfect supercell, in the DFT code (400 atoms): 61 s on one H100.", "HSE06 relaxations and searches for lower states under strain, in the DFT code, 3 runs (400 atoms): 201 to 225 s each on one H100.", "DD-r²SCAN relaxation and search for lower states of the perfect supercell, in the DFT code (400 atoms): 45 s on one H100.", "DD-r²SCAN relaxation and search for lower states, in the DFT code, 3 runs (400 atoms): 43 to 50 s each on one H100.", "r²SCAN relaxation and search for lower states of the perfect supercell, in the DFT code (400 atoms): 122 s on 16 vCPUs (AMD EPYC).", "r²SCAN relaxation and search for lower states, in the DFT code, 3 runs (400 atoms): 158 to 375 s each on 16 vCPUs (Intel Xeon 6975P-C)."]}